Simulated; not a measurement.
{"series": "Selective deposition: each precursor on a layer of CF₃C₂H₄SH [3,3,3-trifluoropropanethiol] on amorphous HfO₂ with 6.7 OH per nm²", "what_changes": "the precursor", "about": "These values are gathered from the members' own records, and the series may have further members that aren't given here. A pair of members is compared in the methods that have both. The methods disagree on it if two put it in opposite orders, each by more than any stated margin, and it's otherwise too close to tell if one is within that margin. Signs are counted likewise. A percentage is null where the mean size is within the margin. Agreement between methods doesn't show that they're right.", "quantities": [{"quantity": "the whole precursor's adsorption energy on the full layer, in eV", "methods_and_checks": ["Plane-wave PAW DFT on slabs in the DFT code. Learned potentials proposed the structures, r²SCAN+rVV10 converged them, and any other method is a single point on those. Energies have no zero-point terms. Each member has the fastest of its searched reactions, by transition-state theory at 250 °C and 10 Pa, so the sort can change along the series. A product can fall back until its by-product leaves, or until a further step uses it up, which is assumed to take a second. An H atom that splits off an arriving molecule on a metal is assumed not to return. The layer is one packing in a small periodic cell, on an ideal slab, and a missing molecule repeats in every cell. A real layer has a range of gaps, and boundaries and dirt, and can spread aside to make room. A co-reactant can also change it, as by hydrolysing a silane's remaining ligands. So these numbers don't say whether a real film grows. No barrier in a layer has been checked against a measurement. Forty cases on layers were searched again, from another seed and with twice the effort. In r²SCAN+rVV10, 76 bound states moved by 0.06 eV on average (5% of the binding), and three were lower by 0.2 to 0.9 eV. 126 reactions' tops moved by 0.15 eV (13% of their mean distance from the gas's level): 12 were lower by 0.2 to 1.3 eV, and 14 higher by 0.2 to 1.0. So the fastest rate at 250 °C moved over a hundredfold on 17 of 75 faces. Both searches share their potentials and their rules for sites, and can miss the same path. These are calculated steps on ideal slabs, and no forecast of whether or where a film grows, even where the methods agree. A rule that we built on such steps called 22 of 50 published cases of selective deposition rightly (44%), where always saying “no selectivity” gets 25."], "members": [{"member": "Hf(NMe₂)₄ [tetrakis(dimethylamido)hafnium]", "r²SCAN+rVV10": -0.8, "rev-vdW-DF2": -0.69, "optB88-vdW": -1.07, "HSE06-D3(BJ)": -0.81, "ωB97M-V": -0.89}, {"member": "HfCl₄ [hafnium tetrachloride]", "r²SCAN+rVV10": -1.25, "rev-vdW-DF2": -0.98, "optB88-vdW": -1.22, "HSE06-D3(BJ)": -1.37, "ωB97M-V": -1.39}], "agreement": {"margin": 0.1, "all methods": {"on_each_member's_sign": {"agree": 2, "disagree": 0}, "on_each_pair's_order": {"agree": 1, "disagree": 0}}, "rev-vdW-DF2 against r²SCAN+rVV10": {"on_each_member's_sign": {"agree": 2, "disagree": 0}, "on_each_pair's_order": {"agree": 1, "disagree": 0}, "mean_difference": 0.19, "mean_absolute_difference_as_percent_of_the_mean_size": 18.5, "mean_absolute_difference_in_changes_between_members_as_percent_of_their_mean_size": 35.6}, "optB88-vdW against r²SCAN+rVV10": {"on_each_member's_sign": {"agree": 2, "disagree": 0}, "on_each_pair's_order": {"agree": 1, "disagree": 0}, "mean_difference": -0.12, "mean_absolute_difference_as_percent_of_the_mean_size": 14.6, "mean_absolute_difference_in_changes_between_members_as_percent_of_their_mean_size": 66.7}, "HSE06-D3(BJ) against r²SCAN+rVV10": {"on_each_member's_sign": {"agree": 2, "disagree": 0}, "on_each_pair's_order": {"agree": 1, "disagree": 0}, "mean_difference": -0.065, "mean_absolute_difference_as_percent_of_the_mean_size": 6.3, "mean_absolute_difference_in_changes_between_members_as_percent_of_their_mean_size": 24.4}, "ωB97M-V against r²SCAN+rVV10": {"on_each_member's_sign": {"agree": 2, "disagree": 0}, "on_each_pair's_order": {"agree": 1, "disagree": 0}, "mean_difference": -0.115, "mean_absolute_difference_as_percent_of_the_mean_size": 11.2, "mean_absolute_difference_in_changes_between_members_as_percent_of_their_mean_size": 11.1}}}, {"quantity": "the energy of the fastest reaction's top on the full layer, from the reactants, in eV", "methods_and_checks": ["Plane-wave PAW DFT on slabs in the DFT code. Learned potentials proposed the structures, r²SCAN+rVV10 converged them, and any other method is a single point on those. Energies have no zero-point terms. Each member has the fastest of its searched reactions, by transition-state theory at 250 °C and 10 Pa, so the sort can change along the series. A product can fall back until its by-product leaves, or until a further step uses it up, which is assumed to take a second. An H atom that splits off an arriving molecule on a metal is assumed not to return. The layer is one packing in a small periodic cell, on an ideal slab, and a missing molecule repeats in every cell. A real layer has a range of gaps, and boundaries and dirt, and can spread aside to make room. A co-reactant can also change it, as by hydrolysing a silane's remaining ligands. So these numbers don't say whether a real film grows. No barrier in a layer has been checked against a measurement. Forty cases on layers were searched again, from another seed and with twice the effort. In r²SCAN+rVV10, 76 bound states moved by 0.06 eV on average (5% of the binding), and three were lower by 0.2 to 0.9 eV. 126 reactions' tops moved by 0.15 eV (13% of their mean distance from the gas's level): 12 were lower by 0.2 to 1.3 eV, and 14 higher by 0.2 to 1.0. So the fastest rate at 250 °C moved over a hundredfold on 17 of 75 faces. Both searches share their potentials and their rules for sites, and can miss the same path. These are calculated steps on ideal slabs, and no forecast of whether or where a film grows, even where the methods agree. A rule that we built on such steps called 22 of 50 published cases of selective deposition rightly (44%), where always saying “no selectivity” gets 25."], "members": [{"member": "Hf(NMe₂)₄ [tetrakis(dimethylamido)hafnium]", "note": "Hf(NMe₂)₄ → HfC₈H₂₄N₄(H)*, with what it took from the face in brackets. Its top is a constrained structure, and no saddle.", "r²SCAN+rVV10": -0.63, "rev-vdW-DF2": -0.31, "optB88-vdW": -0.76, "HSE06-D3(BJ)": -0.39, "ωB97M-V": -0.65}, {"member": "HfCl₄ [hafnium tetrachloride]", "note": "O–H* + HfCl₄ → O–HfCl₃* + HCl. Somewhere on its path other bonds changed too, or an inhibitor was pushed up.", "r²SCAN+rVV10": -0.71, "rev-vdW-DF2": -0.4, "optB88-vdW": -0.61, "HSE06-D3(BJ)": -0.97, "ωB97M-V": -0.86}], "agreement": {"margin": 0.1, "all methods": {"on_each_member's_sign": {"agree": 2, "disagree": 0}, "on_each_pair's_order": {"agree": 0, "disagree": 1}}, "rev-vdW-DF2 against r²SCAN+rVV10": {"on_each_member's_sign": {"agree": 2, "disagree": 0}, "on_each_pair's_order": {"agree": 0, "disagree": 0, "too_close_to_tell": 1}, "mean_difference": 0.315, "mean_absolute_difference_as_percent_of_the_mean_size": 47.0, "mean_absolute_difference_in_changes_between_members_as_percent_of_their_mean_size": null}, "optB88-vdW against r²SCAN+rVV10": {"on_each_member's_sign": {"agree": 2, "disagree": 0}, "on_each_pair's_order": {"agree": 0, "disagree": 0, "too_close_to_tell": 1}, "mean_difference": -0.015, "mean_absolute_difference_as_percent_of_the_mean_size": 17.2, "mean_absolute_difference_in_changes_between_members_as_percent_of_their_mean_size": null}, "HSE06-D3(BJ) against r²SCAN+rVV10": {"on_each_member's_sign": {"agree": 2, "disagree": 0}, "on_each_pair's_order": {"agree": 0, "disagree": 0, "too_close_to_tell": 1}, "mean_difference": -0.01, "mean_absolute_difference_as_percent_of_the_mean_size": 37.3, "mean_absolute_difference_in_changes_between_members_as_percent_of_their_mean_size": null}, "ωB97M-V against r²SCAN+rVV10": {"on_each_member's_sign": {"agree": 2, "disagree": 0}, "on_each_pair's_order": {"agree": 0, "disagree": 0, "too_close_to_tell": 1}, "mean_difference": -0.085, "mean_absolute_difference_as_percent_of_the_mean_size": 12.7, "mean_absolute_difference_in_changes_between_members_as_percent_of_their_mean_size": null}}}, {"quantity": "the whole precursor's adsorption energy on the layer with one molecule missing, in eV", "methods_and_checks": ["Plane-wave PAW DFT on slabs in the DFT code. Learned potentials proposed the structures, r²SCAN+rVV10 converged them, and any other method is a single point on those. Energies have no zero-point terms. Each member has the fastest of its searched reactions, by transition-state theory at 250 °C and 10 Pa, so the sort can change along the series. A product can fall back until its by-product leaves, or until a further step uses it up, which is assumed to take a second. An H atom that splits off an arriving molecule on a metal is assumed not to return. The layer is one packing in a small periodic cell, on an ideal slab, and a missing molecule repeats in every cell. A real layer has a range of gaps, and boundaries and dirt, and can spread aside to make room. A co-reactant can also change it, as by hydrolysing a silane's remaining ligands. So these numbers don't say whether a real film grows. No barrier in a layer has been checked against a measurement. Forty cases on layers were searched again, from another seed and with twice the effort. In r²SCAN+rVV10, 76 bound states moved by 0.06 eV on average (5% of the binding), and three were lower by 0.2 to 0.9 eV. 126 reactions' tops moved by 0.15 eV (13% of their mean distance from the gas's level): 12 were lower by 0.2 to 1.3 eV, and 14 higher by 0.2 to 1.0. So the fastest rate at 250 °C moved over a hundredfold on 17 of 75 faces. Both searches share their potentials and their rules for sites, and can miss the same path. These are calculated steps on ideal slabs, and no forecast of whether or where a film grows, even where the methods agree. A rule that we built on such steps called 22 of 50 published cases of selective deposition rightly (44%), where always saying “no selectivity” gets 25."], "members": [{"member": "Hf(NMe₂)₄ [tetrakis(dimethylamido)hafnium]", "r²SCAN+rVV10": -0.94, "rev-vdW-DF2": -0.59, "optB88-vdW": -1.04, "HSE06-D3(BJ)": -0.84, "ωB97M-V": -1.07}, {"member": "HfCl₄ [hafnium tetrachloride]", "r²SCAN+rVV10": -1.57, "rev-vdW-DF2": -1.28, "optB88-vdW": -1.53, "HSE06-D3(BJ)": -1.65, "ωB97M-V": -1.65}], "agreement": {"margin": 0.1, "all methods": {"on_each_member's_sign": {"agree": 2, "disagree": 0}, "on_each_pair's_order": {"agree": 1, "disagree": 0}}, "rev-vdW-DF2 against r²SCAN+rVV10": {"on_each_member's_sign": {"agree": 2, "disagree": 0}, "on_each_pair's_order": {"agree": 1, "disagree": 0}, "mean_difference": 0.32, "mean_absolute_difference_as_percent_of_the_mean_size": 25.5, "mean_absolute_difference_in_changes_between_members_as_percent_of_their_mean_size": 9.5}, "optB88-vdW against r²SCAN+rVV10": {"on_each_member's_sign": {"agree": 2, "disagree": 0}, "on_each_pair's_order": {"agree": 1, "disagree": 0}, "mean_difference": -0.03, "mean_absolute_difference_as_percent_of_the_mean_size": 5.6, "mean_absolute_difference_in_changes_between_members_as_percent_of_their_mean_size": 22.2}, "HSE06-D3(BJ) against r²SCAN+rVV10": {"on_each_member's_sign": {"agree": 2, "disagree": 0}, "on_each_pair's_order": {"agree": 1, "disagree": 0}, "mean_difference": 0.01, "mean_absolute_difference_as_percent_of_the_mean_size": 7.2, "mean_absolute_difference_in_changes_between_members_as_percent_of_their_mean_size": 28.6}, "ωB97M-V against r²SCAN+rVV10": {"on_each_member's_sign": {"agree": 2, "disagree": 0}, "on_each_pair's_order": {"agree": 1, "disagree": 0}, "mean_difference": -0.105, "mean_absolute_difference_as_percent_of_the_mean_size": 8.4, "mean_absolute_difference_in_changes_between_members_as_percent_of_their_mean_size": 7.9}}}, {"quantity": "the energy of the fastest reaction's top on the layer with one molecule missing, from the reactants, in eV", "methods_and_checks": ["Plane-wave PAW DFT on slabs in the DFT code. Learned potentials proposed the structures, r²SCAN+rVV10 converged them, and any other method is a single point on those. Energies have no zero-point terms. Each member has the fastest of its searched reactions, by transition-state theory at 250 °C and 10 Pa, so the sort can change along the series. A product can fall back until its by-product leaves, or until a further step uses it up, which is assumed to take a second. An H atom that splits off an arriving molecule on a metal is assumed not to return. The layer is one packing in a small periodic cell, on an ideal slab, and a missing molecule repeats in every cell. A real layer has a range of gaps, and boundaries and dirt, and can spread aside to make room. A co-reactant can also change it, as by hydrolysing a silane's remaining ligands. So these numbers don't say whether a real film grows. No barrier in a layer has been checked against a measurement. Forty cases on layers were searched again, from another seed and with twice the effort. In r²SCAN+rVV10, 76 bound states moved by 0.06 eV on average (5% of the binding), and three were lower by 0.2 to 0.9 eV. 126 reactions' tops moved by 0.15 eV (13% of their mean distance from the gas's level): 12 were lower by 0.2 to 1.3 eV, and 14 higher by 0.2 to 1.0. So the fastest rate at 250 °C moved over a hundredfold on 17 of 75 faces. Both searches share their potentials and their rules for sites, and can miss the same path. These are calculated steps on ideal slabs, and no forecast of whether or where a film grows, even where the methods agree. A rule that we built on such steps called 22 of 50 published cases of selective deposition rightly (44%), where always saying “no selectivity” gets 25."], "members": [{"member": "Hf(NMe₂)₄ [tetrakis(dimethylamido)hafnium]", "note": "O–H* + Hf(NMe₂)₄ → O–Hf(NMe₂)₃* + HNMe₂. Its top is a constrained structure, and no saddle. Somewhere on its path other bonds changed too, or an inhibitor was pushed up.", "r²SCAN+rVV10": -1.11, "rev-vdW-DF2": -0.79, "optB88-vdW": -1.24, "HSE06-D3(BJ)": -0.97, "ωB97M-V": -1.14}, {"member": "HfCl₄ [hafnium tetrachloride]", "note": "O–H* + HfCl₄ → O–HfCl₃* + HCl.", "r²SCAN+rVV10": -0.69, "rev-vdW-DF2": -0.48, "optB88-vdW": -0.74, "HSE06-D3(BJ)": -0.74, "ωB97M-V": -0.69}], "agreement": {"margin": 0.1, "all methods": {"on_each_member's_sign": {"agree": 2, "disagree": 0}, "on_each_pair's_order": {"agree": 1, "disagree": 0}}, "rev-vdW-DF2 against r²SCAN+rVV10": {"on_each_member's_sign": {"agree": 2, "disagree": 0}, "on_each_pair's_order": {"agree": 1, "disagree": 0}, "mean_difference": 0.265, "mean_absolute_difference_as_percent_of_the_mean_size": 29.4, "mean_absolute_difference_in_changes_between_members_as_percent_of_their_mean_size": 26.2}, "optB88-vdW against r²SCAN+rVV10": {"on_each_member's_sign": {"agree": 2, "disagree": 0}, "on_each_pair's_order": {"agree": 1, "disagree": 0}, "mean_difference": -0.09, "mean_absolute_difference_as_percent_of_the_mean_size": 10.0, "mean_absolute_difference_in_changes_between_members_as_percent_of_their_mean_size": 19.0}, "HSE06-D3(BJ) against r²SCAN+rVV10": {"on_each_member's_sign": {"agree": 2, "disagree": 0}, "on_each_pair's_order": {"agree": 1, "disagree": 0}, "mean_difference": 0.045, "mean_absolute_difference_as_percent_of_the_mean_size": 10.6, "mean_absolute_difference_in_changes_between_members_as_percent_of_their_mean_size": 45.2}, "ωB97M-V against r²SCAN+rVV10": {"on_each_member's_sign": {"agree": 2, "disagree": 0}, "on_each_pair's_order": {"agree": 1, "disagree": 0}, "mean_difference": -0.015, "mean_absolute_difference_as_percent_of_the_mean_size": 1.7, "mean_absolute_difference_in_changes_between_members_as_percent_of_their_mean_size": 7.1}}}]}